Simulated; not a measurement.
{"formula": "FrTcF8", "space_group": "P4/nmm", "property": "band gap", "method": {"name": "HSE06, without phonons or spin–orbit coupling, but for the values that name the coupling", "program": "dft", "known_error": "We have no test on such crystals, and in our tests on other compounds of early transition metals HSE06 was usually wider than the measured gap, mostly an edge of absorption, by 0.4 to 1.0 eV."}, "notes": ["The change that spin–orbit coupling makes to the gap is from HSE06 made self-consistent with it.", "The remaining notes are on the crystal's structure and ground state.", "Nearly all the compounds of Fr from which the hull is built are copies of like elements' compounds, so a missing competing phase is likelier than usual."], "values": {"band_gap_eV": 2.61, "gap_type": "direct", "valence_top_at": "M", "conduction_bottom_at": "M", "least_direct_gap_eV": 2.61, "band_gap_with_spin_orbit_eV": 2.22, "least_direct_gap_with_spin_orbit_eV": 2.22}, "structure": {"origin_choice": 2, "cell": {"a": 8.024, "c": 5.091}, "sites": [["Fr", "2a", 0.75, 0.25, 0], ["Tc", "2c", 0.25, 0.25, 0.3813], ["F", "8i", 0.25, 0.0506, 0.5789], ["F", "8j", 0.1095, 0.1095, 0.177]], "relaxed_in": "r²SCAN", "starting_structure": "a guess, made by putting other elements into another crystal's structure, with its cell estimated from like compounds, by learned potentials and a fit to DFT's volumes"}, "ground_state": {"method": "r²SCAN", "program": "dft", "energy_above_hull_meV_per_atom": 0, "band_gap_eV": 1.24, "band_gap_with_spin_orbit_eV": 1.23, "magnetic_order": "none"}, "notes_on_the_results": {"notes": ["The valence bands are as high at A, to within 0.01 eV.", "The conduction bands are as low at Γ, to within 0.01 eV."]}, "run_times": {"this_property": ["HSE06 single point with band energies (20 atoms, 54 k-points, bands at 6 k-points): 26 s on 32 vCPUs (Intel Xeon).", "HSE06 single point with band energies (20 atoms, 12 k-points, bands at 1 k-point): 23 s on 16 vCPUs (Intel Xeon).", "HSE06+SOC single point with band energies (20 atoms, 12 k-points, bands at 1 k-point): 4.6 min on 32 vCPUs (Intel Xeon).", "Together these used 2.8 vCPU-hours."]}}